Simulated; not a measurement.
{"material": "R-3m NaInSe₂(01-12) on Pnma TaVO₅(010)", "family": "junctions of semiconductors and insulators", "design": {"substrate": "TaVO5", "film": "NaInSe2", "fit": 1}, "method": "One abrupt interface between two stoichiometric slabs in vacuum, at 0 K, with the film strained to the substrate. Indices are on the axes of each space group's standard setting. Each crystal was relaxed beforehand in r²SCAN+rVV10 in VASP. The learned potential PET-MAD ranked its faces and endings, and with D3 chose the arrangement, and but for magnetic metals and some other magnets set the film's thinning and inner displacements and each slab's far face, which DFT holds as they are. r²SCAN+rVV10 in our DFT code (PAW, 480 eV, dipole correction) relaxed up to 6 Å on each side of the interface, and the same atoms of each slab alone, for up to three pairs of endings. The values are those of the pair with the highest work of separation less the cost of its two cuts, which is the potential's less what the bare slabs gain in DFT. Band edges are those of the unstrained bulk crystals in HSE06, plus any spin–orbit shift from r²SCAN in VASP, lined up by the atoms' potentials in each slab's middle, and followed to the interface along any field there.", "check_against_measurements": {"summary": "The valence offsets were compared with published measurements on 103 pairs, whatever face was measured, and the conduction offsets on 40, many of them derived from measured gaps. They were 0.91 and 0.93 eV off (root mean square). Half of the valence offsets were within 0.38 eV, but 19 missed by over 1 eV, and the worst by 3.9 eV. Sorted afterwards, those with a face that is said to be made neutral by a partly filled plane, or with a warning of a field, did no better than predicting no change, and those with a gap of over 6 eV were about 1.2 eV off. The work and the dipole are unchecked. About a fifth of the library was added after this comparison: most of its magnets, ordered alloys and semimetals, every crystal of over 24 atoms, and those with Pr, Nd or a noble gas.", "properties": {"valence offset": {"bar": "missed, with a mean error in a change of 0.92 eV, against a bar of 0.35 and 1.76 for predicting no change", "least_change_taken_as_resolved": "0.95 eV"}, "conduction offset": {"bar": "missed, with a mean error in a change of 0.70 eV, against a bar of 0.35 and 1.42 for predicting no change", "least_change_taken_as_resolved": "0.95 eV"}}}, "known_limit": "Our DFT code often warns that a k-mesh, which is shifted off Γ, lacks the crystal's symmetry. For 107 bulk crystals with that warning, the HSE06 gaps were within 0.1 eV of VASP's. Its effect on the slabs is untested.", "warnings": ["Only those faces of TaVO₅ that have small cells were tried, so it may have one of lower energy.", "Nothing tests how far the two crystals would react in time, or whether this interface could be grown. Other faces, endings or oxygen contents can give very different values."], "caution": "Some of these results are doubtful; see the notes after them.", "substrate": {"formula": "TaVO5", "space_group": "Pnma", "lattice_lengths_A": [11.886, 5.54, 6.951], "face": "(010)", "cells_in_the_ending": 1, "outer_planes_before_relaxing": "O₃, Ta₂V₂O₄ at 1.4 Å, O₆ at 2.8 Å (the cut goes through a plane of O₆, and leaves it partly filled, with O₃)", "on_the_relaxed_bare_face": "each element's outermost atom lies at a depth of 0.0 Å for O, 1.5 Å for V and 1.6 Å for Ta", "hse06_gap_eV": 3.5, "r2scan_rvv10_gap_without_spin_orbit_coupling_eV": 2.52, "spin_orbit_coupling_included": true, "bare_ionisation_energy_eV": 9.52, "bare_electron_affinity_eV": 6.02}, "film": {"formula": "NaInSe2", "space_group": "R-3m", "lattice_lengths_A": [3.979, 3.979, 20.692], "face": "(01-12)", "cells_in_the_ending": 1, "outer_planes_before_relaxing": "Se, NaIn at 1.6 Å (the cut goes through a plane of Se₂, and leaves it partly filled, with Se)", "on_the_relaxed_bare_face": "each element's outermost atom lies at a depth of 0.0 Å for Se, 1.5 Å for Na and 1.6 Å for In", "note": "The lattice lengths are the unstrained crystal's, and the bare levels the strained film's.", "hse06_gap_eV": 1.78, "r2scan_rvv10_gap_without_spin_orbit_coupling_eV": 1.46, "spin_orbit_coupling_included": true, "bare_ionisation_energy_eV": 6.52, "bare_electron_affinity_eV": 4.74}, "fit": "3 cells of NaInSe₂(01-12) on 1 of TaVO₅(010), with [01-1-1] along [001], in 82.6 Å² and 182 atoms; the film is strained by −0.4% and −4.4% in the plane and +1.7% along its normal", "values": {"valence_offset_eV": 1.59, "conduction_offset_eV": -0.12, "work_of_separation_J_per_m2": 0.63, "shortest_distance_across_A": 2.13, "interface_dipole_eV": -1.4, "alignment": "between types I and II, as the two conduction edges are nearly level"}, "standard_errors": {}, "definitions": {"valence_offset_eV": "The film's valence edge less the substrate's.", "conduction_offset_eV": "The film's conduction edge less the substrate's.", "work_of_separation_J_per_m2": "The energy to part the interface into two relaxed slabs, with the film still strained.", "shortest_distance_across_A": "The shortest distance between an atom of the substrate and one of the film.", "interface_dipole_eV": "How far joining raises the film's levels against the substrate's, from where a common vacuum level puts them."}, "search": ["the learned potential PET-MAD, with D3's dispersion, relaxed 32 placings, and has a work of separation of 0.97 J/m² for this one", "TaVO₅ ends, before relaxing and in one cell of its face, in O₃, Ta₂V₂O₄ at 1.4 Å, O₆ at 2.8 Å (the cut goes through a plane of O₆, and leaves it partly filled, with O₃)", "NaInSe₂ ends, before relaxing and in one cell of its face, in Se, NaIn at 1.6 Å (the cut goes through a plane of Se₂, and leaves it partly filled, with Se)"], "other_endings": [], "bonding": "shortest distance across 2.13 Å (Na–O, the film's atom first); contacts within 1.17 times their covalent radii and 0.7 Å of both atoms' shortest: Na–O 7.3 per nm² at 2.13–2.65 Å, In–O 1.2 per nm² at 2.24 Å, Se–Ta 2.4 per nm² at 2.63–3.23 Å", "structure": {"cell_A": [[6.951, 0.0, 0.0], [0.0, 11.886, 0.0], [0.0, 0.0, 57.6]], "symbols": "O O O Ta Ta V V O O O O O O O O O O Ta Ta V V O O O O O O O O O O Ta Ta V V O O O O O O O O O O Ta Ta V V O O O O O O O O O O Ta Ta V V O O O O O O O O O O Ta Ta V V O O O O O O O O O O Ta Ta V V O O O O O O O Se Na In Se Se Na In Se Se Na In Se Se Na In Se Se Na In Se Se Na In Se Se Na In Se Se Na In Se Se Na In Se Se Na In Se Se Na In Se Se Na In Se Se Na In Se Se Na In Se Se Na In Se Se Na In Se Se Na In Se Se Na In Se Se Na In Se Se Na In Se Se Na In Se", "substrate_atoms": 98, "positions_from_the_learned_potential_A": [[5.65, 4.47, 7.68], [4.53, 10.28, 7.61], [3.22, 6.56, 7.29], [1.22, 0.95, 9.21], [2.49, 6.73, 8.84], [6.74, 4.22, 8.78], [3.51, 10.29, 8.8], [0.46, 2.47, 8.46], [2.83, 8.71, 9.0], [1.06, 5.39, 8.6], [2.18, 11.52, 8.31], [2.55, 1.63, 10.27], [0.97, 7.41, 10.28], [6.91, 0.14, 10.23], [3.63, 5.9, 10.12], [4.41, 10.78, 10.26], [5.96, 4.43, 10.34], [5.76, 11.17, 11.63], [4.68, 5.32, 11.59], [0.19, 7.84, 11.65], [3.41, 1.96, 11.78], [6.76, 9.56, 11.53], [3.6, 3.61, 11.79], [5.64, 6.99, 11.69], [4.86, 1.13, 11.79], [5.87, 4.49, 13.0], [4.56, 10.44, 13.0], [3.48, 5.94, 13.0], [0.0, 0.0, 13.0], [1.08, 7.39, 13.01], [2.4, 1.45, 13.01], [1.1, 0.69, 14.39], [2.38, 6.64, 14.39], [6.76, 4.11, 14.39], [3.67, 10.05, 14.39], [0.18, 2.42, 14.39], [3.3, 8.37, 14.39], [1.27, 4.99, 14.39], [2.21, 10.93, 14.39], [2.4, 1.45, 15.77], [1.08, 7.39, 15.77], [0.0, 0.0, 15.77], [3.48, 5.94, 15.77], [4.56, 10.44, 15.78], [5.87, 4.49, 15.78], [5.85, 11.19, 17.16], [4.57, 5.25, 17.16], [0.19, 7.78, 17.16], [3.28, 1.84, 17.16], [6.77, 9.46, 17.16], [3.65, 3.52, 17.16], [5.68, 6.9, 17.16], [4.74, 0.95, 17.16], [5.87, 4.49, 18.54], [4.56, 10.44, 18.54], [3.48, 5.94, 18.54], [0.0, 0.0, 18.54], [1.08, 7.39, 18.55], [2.4, 1.45, 18.55], [1.1, 0.69, 19.93], [2.38, 6.64, 19.93], [6.76, 4.11, 19.93], [3.67, 10.05, 19.93], [0.18, 2.42, 19.93], [3.3, 8.37, 19.93], [1.27, 4.99, 19.93], [2.21, 10.93, 19.93], [2.26, 1.46, 21.45], [1.01, 7.48, 21.27], [6.94, 11.76, 21.25], [3.45, 6.07, 21.47], [4.5, 10.37, 21.41], [5.84, 4.56, 21.3], [5.78, 11.16, 22.6], [4.66, 5.28, 22.69], [0.26, 7.85, 22.72], [3.37, 1.92, 22.61], [6.77, 9.52, 22.84], [3.62, 3.6, 22.59], [5.8, 6.88, 22.86], [4.77, 1.04, 22.39], [5.96, 4.31, 23.99], [4.74, 10.79, 24.3], [3.71, 5.81, 24.36], [6.93, 0.44, 23.8], [1.34, 7.51, 23.99], [2.77, 1.5, 24.21], [1.21, 0.8, 25.03], [2.51, 6.73, 25.4], [6.84, 4.13, 25.43], [3.6, 10.19, 25.44], [0.7, 2.56, 25.6], [3.46, 8.47, 25.37], [1.15, 5.34, 25.56], [2.07, 10.95, 25.14], [3.0, 6.51, 27.22], [3.97, 10.53, 27.02], [5.87, 4.29, 26.72], [2.62, 8.03, 50.31], [5.07, 4.04, 48.74], [1.98, 6.04, 48.71], [0.6, 4.03, 47.2], [3.93, 6.02, 46.89], [6.31, 6.02, 45.38], [2.76, 4.03, 45.38], [1.71, 6.0, 43.79], [4.92, 8.02, 43.66], [0.36, 4.04, 42.06], [3.84, 6.02, 42.06], [2.75, 4.02, 40.46], [5.96, 6.04, 40.34], [1.4, 6.02, 38.74], [4.88, 4.04, 38.74], [3.79, 6.0, 37.14], [0.05, 8.02, 37.01], [2.44, 4.04, 35.41], [5.92, 6.02, 35.41], [4.83, 4.02, 33.81], [1.09, 6.04, 33.68], [3.61, 6.16, 32.08], [0.0, 4.1, 32.09], [6.06, 6.04, 30.39], [2.34, 8.09, 30.29], [4.52, 5.08, 28.17], [1.14, 6.46, 28.59], [1.97, 3.88, 28.43], [2.62, 0.1, 50.31], [5.07, 8.0, 48.74], [1.98, 10.0, 48.71], [0.6, 7.99, 47.2], [3.93, 9.98, 46.89], [6.31, 9.99, 45.38], [2.76, 7.99, 45.38], [1.71, 9.96, 43.79], [4.92, 0.09, 43.66], [0.36, 8.0, 42.06], [3.84, 9.98, 42.06], [2.75, 7.98, 40.46], [5.96, 10.0, 40.34], [1.4, 9.98, 38.74], [4.88, 8.0, 38.74], [3.79, 9.96, 37.14], [0.05, 0.09, 37.01], [2.44, 8.0, 35.41], [5.92, 9.98, 35.41], [4.83, 7.98, 33.81], [1.09, 10.0, 33.68], [3.5, 9.96, 32.17], [0.04, 8.01, 32.09], [5.83, 10.01, 30.53], [2.2, 0.0, 30.28], [4.29, 8.38, 27.87], [0.89, 9.91, 28.85], [0.16, 8.2, 26.99], [2.62, 4.06, 50.31], [5.07, 0.08, 48.74], [1.98, 2.08, 48.71], [0.6, 0.07, 47.2], [3.93, 2.06, 46.89], [6.31, 2.06, 45.38], [2.76, 0.07, 45.38], [1.71, 2.04, 43.79], [4.92, 4.06, 43.66], [0.36, 0.08, 42.06], [3.84, 2.06, 42.06], [2.75, 0.06, 40.46], [5.96, 2.08, 40.34], [1.4, 2.06, 38.74], [4.88, 0.08, 38.74], [3.79, 2.04, 37.14], [0.05, 4.06, 37.01], [2.44, 0.08, 35.41], [5.92, 2.06, 35.41], [4.83, 0.06, 33.81], [1.09, 2.08, 33.68], [3.48, 1.86, 32.21], [6.94, 0.08, 32.14], [5.76, 2.12, 30.55], [2.42, 3.98, 30.76], [4.48, 0.09, 28.63], [0.73, 1.71, 28.96], [6.93, 0.03, 27.21]], "relaxed_positions_A": [[5.65, 4.47, 7.68], [4.53, 10.28, 7.61], [3.22, 6.56, 7.29], [1.22, 0.95, 9.21], [2.49, 6.73, 8.84], [6.74, 4.22, 8.78], [3.51, 10.29, 8.8], [0.46, 2.47, 8.46], [2.83, 8.71, 9.0], [1.06, 5.39, 8.6], [2.18, 11.52, 8.31], [2.55, 1.63, 10.27], [0.97, 7.41, 10.28], [6.91, 0.14, 10.23], [3.63, 5.9, 10.12], [4.41, 10.78, 10.26], [5.96, 4.43, 10.34], [5.76, 11.17, 11.63], [4.68, 5.32, 11.59], [0.19, 7.84, 11.65], [3.41, 1.96, 11.78], [6.76, 9.56, 11.53], [3.6, 3.61, 11.79], [5.64, 6.99, 11.69], [4.86, 1.13, 11.79], [5.87, 4.49, 13.0], [4.56, 10.44, 13.0], [3.48, 5.94, 13.0], [0.0, 0.0, 13.0], [1.08, 7.39, 13.01], [2.4, 1.45, 13.01], [1.1, 0.69, 14.39], [2.38, 6.64, 14.39], [6.76, 4.11, 14.39], [3.67, 10.05, 14.39], [0.18, 2.42, 14.39], [3.3, 8.37, 14.39], [1.27, 4.99, 14.39], [2.21, 10.93, 14.39], [2.4, 1.45, 15.77], [1.08, 7.39, 15.77], [0.0, 0.0, 15.77], [3.48, 5.94, 15.77], [4.56, 10.44, 15.78], [5.87, 4.49, 15.78], [5.85, 11.19, 17.16], [4.57, 5.25, 17.16], [0.19, 7.78, 17.16], [3.28, 1.84, 17.16], [6.77, 9.46, 17.16], [3.65, 3.52, 17.16], [5.68, 6.9, 17.16], [4.74, 0.95, 17.16], [5.87, 4.49, 18.54], [4.56, 10.44, 18.54], [3.48, 5.94, 18.54], [0.0, 0.0, 18.54], [1.08, 7.39, 18.55], [2.4, 1.45, 18.55], [1.1, 0.69, 19.93], [2.38, 6.64, 19.93], [6.76, 4.11, 19.93], [3.67, 10.05, 19.93], [0.18, 2.42, 19.93], [3.3, 8.37, 19.93], [1.27, 4.99, 19.93], [2.21, 10.93, 19.93], [2.25, 1.46, 21.42], [1.04, 7.45, 21.27], [6.92, 11.78, 21.23], [3.46, 6.06, 21.45], [4.49, 10.36, 21.43], [5.86, 4.57, 21.32], [5.77, 11.17, 22.59], [4.67, 5.28, 22.68], [0.26, 7.85, 22.71], [3.37, 1.92, 22.6], [6.79, 9.53, 22.82], [3.66, 3.6, 22.61], [5.78, 6.9, 22.86], [4.78, 1.02, 22.41], [5.98, 4.35, 24.02], [4.76, 10.79, 24.31], [3.7, 5.81, 24.36], [6.95, 0.44, 23.78], [1.32, 7.5, 24.02], [2.77, 1.52, 24.21], [1.21, 0.81, 25.01], [2.5, 6.74, 25.38], [6.85, 4.14, 25.46], [3.62, 10.19, 25.46], [0.7, 2.56, 25.62], [3.46, 8.47, 25.36], [1.15, 5.34, 25.63], [2.08, 10.97, 25.17], [2.97, 6.56, 27.24], [3.98, 10.52, 27.05], [5.88, 4.27, 26.77], [2.61, 8.04, 50.34], [5.06, 4.05, 48.77], [1.97, 6.06, 48.74], [0.59, 4.05, 47.23], [3.93, 6.04, 46.92], [6.3, 6.04, 45.41], [2.75, 4.05, 45.41], [1.7, 6.01, 43.82], [4.91, 8.03, 43.69], [0.35, 4.05, 42.09], [3.83, 6.03, 42.09], [2.74, 4.03, 40.49], [5.95, 6.05, 40.36], [1.39, 6.03, 38.77], [4.87, 4.05, 38.76], [3.78, 6.01, 37.17], [0.04, 8.03, 37.04], [2.43, 4.05, 35.44], [5.91, 6.03, 35.44], [4.82, 4.03, 33.84], [1.08, 6.05, 33.71], [3.61, 6.19, 32.08], [-0.03, 4.12, 32.1], [6.05, 6.05, 30.38], [2.31, 8.1, 30.27], [4.5, 5.16, 28.13], [1.14, 6.45, 28.53], [2.02, 3.87, 28.48], [2.61, 0.12, 50.34], [5.06, 8.01, 48.77], [1.97, 10.02, 48.74], [0.59, 8.01, 47.23], [3.93, 10.0, 46.92], [6.3, 10.0, 45.41], [2.75, 8.01, 45.41], [1.7, 9.98, 43.82], [4.91, 0.11, 43.69], [0.35, 8.02, 42.09], [3.83, 10.0, 42.09], [2.74, 8.0, 40.49], [5.95, 10.01, 40.36], [1.39, 10.0, 38.77], [4.87, 8.02, 38.76], [3.78, 9.98, 37.17], [0.04, 0.11, 37.04], [2.43, 8.02, 35.44], [5.91, 10.0, 35.44], [4.82, 8.0, 33.84], [1.08, 10.01, 33.71], [3.48, 9.97, 32.17], [0.04, 8.02, 32.08], [5.81, 10.03, 30.52], [2.17, 0.04, 30.28], [4.27, 8.4, 27.89], [0.87, 9.92, 28.82], [0.11, 8.21, 26.97], [2.61, 4.08, 50.34], [5.06, 0.09, 48.77], [1.97, 2.09, 48.74], [0.59, 0.08, 47.23], [3.93, 2.07, 46.92], [6.3, 2.08, 45.41], [2.75, 0.08, 45.41], [1.7, 2.05, 43.82], [4.91, 4.07, 43.69], [0.35, 0.09, 42.09], [3.83, 2.07, 42.09], [2.74, 0.07, 40.49], [5.95, 2.09, 40.36], [1.39, 2.07, 38.77], [4.87, 0.09, 38.76], [3.78, 2.05, 37.17], [0.04, 4.07, 37.04], [2.43, 0.09, 35.44], [5.91, 2.07, 35.44], [4.82, 0.07, 33.84], [1.08, 2.09, 33.71], [3.47, 1.86, 32.22], [6.93, 0.1, 32.14], [5.74, 2.15, 30.55], [2.4, 4.01, 30.82], [4.44, 0.14, 28.61], [0.68, 1.72, 28.92], [6.9, 0.03, 27.19]], "largest_force_eV_per_A": 0.058}, "notes_on_the_results": {"warnings": ["The slab of TaVO₅ carries a field, by which its levels are put 0.18 eV lower at the interface than in its middle. The values are less sure for that.", "TaVO₅'s bare levels, and so the dipole, are those of its partly filled plane, and may be far from a real surface's. So may the line-up, where the crystals hardly bond.", "The slab of NaInSe₂ carries a field, by which its levels are put 0.12 eV lower at the interface than in its middle. The values are less sure for that.", "NaInSe₂'s bare levels, and so the dipole, are those of its partly filled plane, and may be far from a real surface's. So may the line-up, where the crystals hardly bond.", "The joined cell has next to no gap in r²SCAN, so the offsets depend on how the states there are filled.", "The joined cell has rearranged, moving an atom of Se in NaInSe₂ by 2.4 Å, and another search could end elsewhere."]}, "run_times": ["structure search with the learned potential PET-MAD and D3 (182 atoms): 502 s on 16 vCPUs (AMD EPYC).", "r²SCAN+rVV10 potentials and edges of a bulk crystal in our DFT code, 2 runs (4 to 28 atoms): 10 to 12 s each on 16 vCPUs (AMD EPYC, Intel Xeon).", "HSE06 band edges of a bulk crystal in our DFT code (28 atoms): 8 s on 60 vCPUs (AMD EPYC).", "HSE06 band edges of a bulk crystal in our DFT code (4 atoms): 7 s on 16 vCPUs (AMD EPYC).", "r²SCAN+rVV10 relaxation of a slab in our DFT code, 3 runs (84 to 182 atoms): 81 to 1,180 s each on 16 vCPUs (Intel Xeon).", "r²SCAN+rVV10 single point of a slab in our DFT code, 3 runs (84 to 182 atoms): 85 to 499 s each on 16 vCPUs (Intel Xeon)."]}